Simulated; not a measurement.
{"formula": "BiAlGeO5", "space_group": "Pbam", "property": "orbital make-up of the electronic states", "method": {"name": "r²SCAN, with Löwdin's projections of the states", "program": "our DFT code", "known_error": "In our tests on 61 crystals, our DFT code and VASP agreed within 0.05 eV on a centre and 1 point on a share nine times in ten, but another choice of orbitals often changes a share by 10 to 60% of itself, and typically moves a centre by 0.1 eV, or by 0.3 for an early metal's d and 0.7 for a metal's p."}, "notes": ["Our DFT code projects the states on free atoms' orbitals, made orthogonal by Löwdin's method, and our own script averages over energy, so counts and shares are approximate.", "A shell's centre is the mean energy of the middle 80% of its filled states, over all its element's atoms, and its marks are the means around their 10% and 90% points. Its count includes its share of the bonds, so a formally empty shell has one too.", "What a shell has below the lowest energy that is counted, as in the 2s bands of N, O and F, is left out, so its count can be short.", "Energies are from the valence-band top, and states are counted down to −12 eV, or −17 for Bi 6s and Ge 4s. A shell may have gaps between its marks, so its centre is a mean and needn't be a level. Weight in a distant band can pull a mark far out, and the centre too.", "The shares of the highest filled and the lowest empty state are means over any states that are degenerate with them. Those within 0.3 eV can differ, since a flatter band nearby can outweigh that state.", "The rest of the states lies in shells that aren't named, such as most elements' outer s, or in no orbital, as between the atoms.", "These states are calculated without spin–orbit coupling, which would split Bi 6p.", "The remaining notes are on the crystal's structure and ground state.", "With spin–orbit coupling a gap in r²SCAN is usually too narrow, so it needn't be nearer the real one than the gap without."], "values": {"filled_shells": {"Bi 6s": {"electrons_per_atom": 1.8, "centre_eV": -8.23, "lower_mark_eV": -10.5, "upper_mark_eV": -0.8}, "Bi 6p": {"electrons_per_atom": 1.2, "centre_eV": -4.47, "lower_mark_eV": -6.4, "upper_mark_eV": -2.3}, "Al 3p": {"electrons_per_atom": 0.7, "centre_eV": -4.86, "lower_mark_eV": -7.7, "upper_mark_eV": -3.0}, "Ge 4s": {"electrons_per_atom": 0.6, "centre_eV": -8.61, "lower_mark_eV": -9.8, "upper_mark_eV": -6.3}, "Ge 4p": {"electrons_per_atom": 1.0, "centre_eV": -5.47, "lower_mark_eV": -6.9, "upper_mark_eV": -3.4}, "O 2p": {"electrons_per_atom": 5.1, "centre_eV": -3.6, "lower_mark_eV": -7.0, "upper_mark_eV": -1.5}}, "shares_within_0.3_eV_of_the_valence_band_top_percent": {"O 2p": 74, "Bi 6s": 21, "Bi 6p": 2, "the rest": 2}, "shares_within_0.3_eV_of_the_conduction_band_bottom_percent": {"Bi 6p": 55, "O 2p": 13, "Ge 4s": 6, "Ge 4p": 4, "Al 3p": 3, "the rest": 19}, "shares_of_the_highest_filled_state_percent": {"O 2p": 73, "Bi 6s": 23, "Bi 6p": 2, "the rest": 2}, "shares_of_the_lowest_empty_state_percent": {"Bi 6p": 57, "O 2p": 10, "Ge 4s": 6, "Ge 4p": 4, "Al 3p": 3, "the rest": 20}}, "structure": {"cell": {"a": 7.456, "b": 8.382, "c": 5.747}, "sites": [["Bi", "4g", 0.1598, 0.3296, 0], ["Al", "4e", 0, 0, 0.2556], ["Ge", "4h", 0.121, 0.6425, 0.5], ["O", "4f", 0, 0.5, 0.2965], ["O", "4g", 0.1542, 0.0502, 0], ["O", "4h", 0.1527, 0.0744, 0.5], ["O", "8i", 0.1123, 0.7922, 0.2651]], "relaxed_in": "r²SCAN", "starting_structure": "a guess, made by putting other elements into another crystal's structure, and relaxing or resizing it with learned potentials"}, "ground_state": {"method": "r²SCAN", "program": "our DFT code", "energy_above_hull_meV_per_atom": 13, "magnetic_order": "none"}, "notes_on_the_results": {"notes": ["The remaining notes are on the crystal's structure and ground state.", "Without spin–orbit coupling, a wide gap in r²SCAN of an oxide of Bi is typically within about 10% of the measured edge of absorption."]}, "run_times": {"this_property": ["Our DFT code, r²SCAN single point with density of states (32 atoms, 60 k-points, 560-point k-mesh for the density of states): 58 s on 16 vCPUs (AMD EPYC)."]}}